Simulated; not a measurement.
{"material": "amorphous Si₉₁Ti₉ oxynitride with 29% N", "family": "silicate, aluminate and oxynitride glasses", "design": {"Al": 0, "Mg": 0, "Sr": 0, "La": 0, "Y": 0, "Sc": 0, "Ta": 0, "Ti": 9, "nitrogen": 29}, "nominal_atomic_percent": {"Si": 33.13, "Ti": 3.28, "O": 45.15, "N": 18.44}, "method": "One small cell of this glass, which a learned potential quenched from the melt. r²SCAN in the DFT code relaxed the atoms without spin, in a cell whose volume the potential had set, and HSE06 was run on the result. A gap lies between a cell's highest filled and lowest empty levels at Γ, so tail and defect states count. The formation energy is from the elements' crystals and O₂ and N₂ molecules, with no correction. The quench is many orders of magnitude faster than any real melt's, and the glass has no hydrogen or pores, so a deposited film may be denser or lighter. This composition may crystallise, unmix or lose nitrogen when it is really melted.", "check_against_measurements": "None of these values has been checked against measurements.", "atoms_in_the_cell": {"N": 14, "O": 35, "Si": 25, "Ti": 3}, "shows_crystalline_order": false, "formation_energy_ev_per_atom": -2.324, "r2scan_gap_ev": 2.66, "hse06_gap_ev": 3.816, "relaxation": {"converged": true, "steps": 6, "energy_change_ev": -0.107, "largest_force_left_ev_per_angstrom": 0.051}, "structure_from_the_learned_potential": {"cubic_cell_side_angstrom": 10.063, "positions_angstrom": {"N": [[7.171, 5.644, 9.18], [2.491, 0.722, 2.183], [6.483, 1.559, 5.207], [1.309, 6.833, 5.427], [0.371, 2.807, 2.024], [6.628, 7.526, 1.184], [7.864, 3.132, 7.459], [0.162, 9.921, 0.802], [1.442, 8.128, 2.802], [4.341, 7.291, 5.346], [8.991, 3.8, 9.916], [9.195, 1.913, 5.732], [7.029, 6.613, 3.802], [3.952, 0.27, 5.943]], "O": [[6.125, 8.977, 5.54], [7.7, 4.188, 4.878], [9.064, 0.747, 8.467], [4.087, 9.185, 3.515], [1.14, 0.027, 5.726], [7.814, 1.888, 1.475], [0.159, 5.724, 8.206], [8.543, 9.583, 5.235], [6.049, 0.26, 0.074], [8.205, 8.446, 9.462], [9.563, 5.966, 3.802], [4.671, 4.896, 8.647], [6.821, 9.455, 3.233], [10.013, 0.345, 3.374], [5.313, 7.572, 8.771], [9.291, 6.391, 0.526], [8.344, 7.135, 6.369], [3.002, 3.355, 1.972], [8.855, 8.156, 2.494], [4.673, 3.132, 6.385], [6.038, 5.767, 6.785], [6.384, 2.959, 9.724], [2.236, 0.599, 8.016], [3.729, 8.556, 1.077], [3.026, 3.125, 8.239], [3.978, 2.174, 4.071], [5.122, 1.886, 1.786], [1.688, 1.962, 10.055], [2.647, 8.248, 7.069], [8.102, 4.358, 2.351], [1.75, 5.314, 3.013], [0.253, 8.538, 8.163], [0.598, 2.701, 7.784], [3.08, 5.363, 6.722], [1.351, 4.869, 0.461]], "Si": [[8.833, 3.188, 1.472], [1.884, 2.085, 8.501], [3.672, 1.985, 2.495], [9.505, 9.436, 9.277], [4.485, 8.919, 5.065], [1.018, 6.589, 3.748], [8.124, 5.261, 3.702], [2.895, 9.095, 2.396], [10.029, 5.185, 9.736], [7.838, 6.968, 0.055], [9.228, 2.051, 7.485], [6.342, 1.732, 0.738], [2.9, 6.872, 6.105], [7.678, 2.798, 5.731], [1.592, 4.118, 1.904], [7.272, 7.937, 2.705], [7.534, 3.898, 9.005], [3.901, 4.16, 7.421], [0.062, 9.098, 2.341], [5.746, 6.05, 8.363], [2.462, 9.833, 6.67], [4.736, 1.796, 5.443], [1.087, 1.309, 1.318], [9.835, 0.512, 4.996], [7.079, 10.063, 4.736]], "Ti": [[5.36, 8.611, 0.235], [6.553, 7.008, 5.603], [10.052, 7.108, 6.978]]}}, "structure_relaxed_by_dft": {"cubic_cell_side_angstrom": 10.063, "positions_angstrom": {"N": [[7.19, 5.638, 9.157], [2.499, 0.718, 2.164], [6.482, 1.579, 5.195], [1.318, 6.85, 5.414], [0.367, 2.802, 2.033], [6.63, 7.515, 1.184], [7.869, 3.133, 7.456], [0.146, 9.926, 0.8], [1.445, 8.123, 2.785], [4.357, 7.307, 5.408], [8.99, 3.787, 9.919], [9.207, 1.915, 5.732], [7.041, 6.622, 3.816], [3.927, 0.284, 5.954]], "O": [[6.112, 8.994, 5.501], [7.727, 4.193, 4.886], [9.081, 0.761, 8.474], [4.053, 9.166, 3.546], [1.128, 0.007, 5.746], [7.805, 1.892, 1.491], [0.143, 5.704, 8.2], [8.534, 9.597, 5.21], [6.081, 0.242, 0.092], [8.191, 8.448, 9.471], [9.563, 5.984, 3.796], [4.715, 4.864, 8.629], [6.817, 9.471, 3.208], [10.037, 0.328, 3.383], [5.339, 7.562, 8.748], [9.294, 6.387, 0.517], [8.333, 7.133, 6.383], [3.007, 3.357, 1.955], [8.855, 8.153, 2.477], [4.657, 3.149, 6.372], [6.057, 5.759, 6.763], [6.399, 2.932, 9.704], [2.233, 0.605, 8.043], [3.779, 8.576, 1.094], [3.033, 3.131, 8.264], [3.981, 2.164, 4.059], [5.119, 1.878, 1.772], [1.667, 1.973, 10.057], [2.647, 8.247, 7.096], [8.117, 4.367, 2.353], [1.749, 5.299, 3.015], [0.219, 8.536, 8.142], [0.607, 2.719, 7.771], [3.069, 5.374, 6.747], [1.338, 4.861, 0.468]], "Si": [[8.832, 3.179, 1.477], [1.882, 2.1, 8.513], [3.673, 1.984, 2.481], [9.491, 9.436, 9.264], [4.466, 8.94, 5.09], [1.025, 6.574, 3.749], [8.133, 5.261, 3.705], [2.899, 9.088, 2.395], [10.03, 5.178, 9.73], [7.848, 6.959, 0.045], [9.238, 2.062, 7.483], [6.345, 1.722, 0.734], [2.885, 6.879, 6.13], [7.697, 2.803, 5.734], [1.588, 4.112, 1.903], [7.269, 7.952, 2.703], [7.539, 3.895, 9.005], [3.888, 4.16, 7.425], [0.066, 9.092, 2.336], [5.766, 6.043, 8.352], [2.445, 9.822, 6.71], [4.72, 1.805, 5.444], [1.079, 1.306, 1.317], [9.844, 0.502, 5.001], [7.077, 0.016, 4.717]], "Ti": [[5.374, 8.606, 0.224], [6.488, 7.019, 5.598], [10.003, 7.1, 6.98]]}}, "run_times": ["a learned potential's quench at 7 K/ps in LAMMPS, 4 melts to a run, 4 runs (401 atoms): 4,986 to 5,701 s each on 4 vCPUs (AMD EPYC).", "a learned potential's quench of 6 small cells in LAMMPS (77 atoms): 268 s on 4 vCPUs (AMD EPYC).", "r²SCAN relaxation, 6 runs (77 to 82 atoms): 15 to 56 s each on 16 vCPUs (AMD EPYC, Intel Xeon).", "r²SCAN single point, 6 runs (77 to 82 atoms): 5 to 26 s each on 16 vCPUs (AMD EPYC, Intel Xeon).", "HSE06 single point, 6 runs (77 to 82 atoms): 13 to 27 s each on 16 vCPUs (AMD EPYC, Intel Xeon)."]}